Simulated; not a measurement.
{"property": "how strain changes a point defect's energies", "host": "zinc-blende GaAs", "formula": "GaAs", "defect": "Ir on a site of Ga", "symbol": "Ir_Ga", "method": "Plane-wave PAW DFT, in a supercell of 256 sites with one k-point away from Γ, Gaussian smearing of 0.01 eV and no symmetry, at 0 K and without vibrations, dispersion or spin–orbit coupling. Each charge starts from its own lowest site, structure and spin, which a search of many sites, rebonded shapes and random moves had found in r²SCAN and HSE06, without strain. Other low shapes or spins were tried again here, and any that came lower was taken. HSE06 relaxed the atoms to 0.005 eV/Å without strain, and to 0.01 at each strain of the series. DD-r²SCAN and r²SCAN each moved the atoms again, without strain. Each method has its own lattice and elastic constants, and its cutoff's middle is 390 eV in HSE06, 570 eV in DD-r²SCAN and 570 eV in r²SCAN. DD-r²SCAN is a dielectric-dependent global hybrid on r²SCAN, whose 8.6% of exact exchange is the inverse of r²SCAN's optical permittivity. G₀W₀ gives only the slope of the host's gap, on r²SCAN's orbitals and lattice and among 6×6×6 k-points, and warned that its gap or screening isn't converged. Each relaxed cell was searched for lower electronic states, with an open shell's net spin held. A strained one starts from the unstrained structure and magnetic order, so another form may come lower under strain. Dipoles come from the stress less the perfect supercell's, averaged over the defect's own symmetry. Charged formation energies have Kumagai and Oba's correction, with r²SCAN's static permittivity and its slope in the strain. Their dipoles take the band edge's own slope, in place of the program's estimated offset.", "known_error": "Against measurements, and as a share of their mean size, HSE06 missed the volumes of 12 dopants in Si, Ge, GaAs and diamond by 20% on average, the pressure shifts of 16 levels in Si, Ge, GaAs and InP by 19%, and the traceless dipoles of 6 defects in Si and diamond by 26%, with every clear sign right. Most of those levels' shifts are largely the band's own. No other host was checked, and so no oxide or nitride.", "definitions": "Strain and stress are positive in tension. The conventional cell's a lies along x and its b in the plane of x and y, and tensors are listed as xx, yy, zz, yz, xz and xy. The elastic dipole is minus the formation energy's slope in the strain, with the atoms' chemical potentials fixed. The relaxation volume is that energy's slope in the pressure, where 1 Å³ is 6.24 meV/GPa. It's the crystal's change of volume at a fixed number of sites. An atom's listed neighbours are only its nearest, and may leave out bonds that are over about a tenth longer. A charged defect's values depend on where its electrons go, and have the Fermi level tied to the valence band's top unless they name the conduction band. Where a strain splits either edge, dipoles and slopes take its mean, while the series takes the highest valence state and the lowest conduction one. Under biaxial strain the crystal is a film on the named plane with a free face, and under uniaxial stress a bar along the named direction with free sides, both by linear elasticity. Slopes are for the printed orientation under each equivalent plane or direction. The series takes at each sign the one that lowers the energy most, as if the defect could turn. Each charge is oriented and turned by itself, so the difference of two charges' printed slopes needn't be a level's.", "notes": ["At the charge 0: Another spin lay close in the search, so the spin is uncertain.", "At the charge -1: Another spin lay close in the search, so the spin is uncertain.", "By the search it can also take the charge +2, at which it wasn't strained."], "host_crystal": {"space_group": "F-43m", "a_b_c_Å": {"HSE06": [5.684, 5.684, 5.684], "DD-r²SCAN": [5.658, 5.658, 5.658], "r²SCAN": [5.668, 5.668, 5.668]}, "volume_per_atom_Å3": {"HSE06": 22.95, "DD-r²SCAN": 22.64, "r²SCAN": 22.76}, "bulk_modulus_GPa": {"HSE06": 72, "DD-r²SCAN": 75, "r²SCAN": 72}, "elastic_constants_in_HSE06_GPa": {"C11": 117, "C12": 50, "C44": 60}, "band_gap_eV": {"HSE06": 1.28, "DD-r²SCAN": 1.4, "r²SCAN": 0.96}, "gap_under_pressure_meV_per_GPa": {"HSE06": 117.0, "DD-r²SCAN": 113.3, "r²SCAN": 110.7, "G₀W₀": 123.9}, "dipole_to_add_per_unit_charge_for_the_conduction_band_in_HSE06_eV": [8.4, 8.4, 8.4, 0.0, 0.0, 0.0]}, "states": [{"charge": 1, "net_spin_μB": 1, "structure_in_HSE06": {"point_group_within_0.04_Å": "mm2", "in_words": "One Ir has 4 As at 2.38 to 2.39 Å, and lies on a site of Ga, which in the perfect crystal has 4 neighbours at a mean 2.46 Å. The largest moments, in μB, are 0.40 on Ir, 0.10 on As and 0.10 on As.", "nearest_atoms_Å": ["Ir 0.00 0.00 0.00", "As -1.44 -1.24 -1.45", "As 1.34 1.43 -1.35", "As 1.44 -1.24 1.44", "As -1.35 1.43 1.34"]}, "Bader_charges_and_volumes_in_HSE06": "Ir -0.30 e and 25.1 Å³; the perfect host's As -0.82 e and 29.4 Å³; the perfect host's Ga +0.82 e and 16.5 Å³", "elastic_dipole_eV": {"HSE06": [0.0, -2.8, 0.0, 0.0, 3.2, 0.0], "DD-r²SCAN": [0.3, -2.5, 0.3, 0.0, 3.2, 0.0], "r²SCAN": [0.3, -2.4, 0.3, 0.0, 3.1, 0.0]}, "relaxation_volume_Å3": {"HSE06": -2.0, "DD-r²SCAN": -1.4, "r²SCAN": -1.3}, "relaxation_volume_with_the_Fermi_level_at_the_conduction_band_Å3": {"HSE06": 16.7, "DD-r²SCAN": 16.7, "r²SCAN": 16.4}, "slopes_of_the_formation_energy": {"meV_per_%_of_biaxial_strain": {"(0 0 1), (1 0 0)": {"HSE06": 28, "DD-r²SCAN": 25, "r²SCAN": 23}, "(0 1 0)": {"HSE06": -24, "DD-r²SCAN": -27, "r²SCAN": -27}}, "meV_per_%_of_strain_under_uniaxial_stress": {"[1 1 0], [1 -1 0], [0 1 1], [0 1 -1]": {"HSE06": 14, "DD-r²SCAN": 12, "r²SCAN": 11}, "[1 0 -1]": {"HSE06": 21, "DD-r²SCAN": 19, "r²SCAN": 19}, "[1 0 1]": {"HSE06": -44, "DD-r²SCAN": -46, "r²SCAN": -45}}}}, {"charge": 0, "net_spin_μB": 2, "structure_in_HSE06": {"point_group_within_0.04_Å": "-42m", "in_words": "One Ir has 4 As at 2.40 Å, and lies on a site of Ga, which in the perfect crystal has 4 neighbours at a mean 2.46 Å. The largest moments, in μB, are 0.91 on Ir, 0.12 on As, 0.12 on As and 0.12 on As.", "nearest_atoms_Å": ["Ir 0.00 0.00 0.00", "As -1.42 -1.31 -1.42", "As 1.42 1.31 -1.42", "As 1.42 -1.31 1.42", "As -1.42 1.31 1.42"]}, "Bader_charges_and_volumes_in_HSE06": "Ir -0.28 e and 25.4 Å³", "elastic_dipole_eV": {"HSE06": [0.7, -4.9, 0.7, 0.0, 0.0, 0.0], "DD-r²SCAN": [0.9, -4.7, 0.9, 0.0, 0.0, 0.0], "r²SCAN": [0.9, -4.4, 0.9, 0.0, 0.0, 0.0]}, "relaxation_volume_Å3": {"HSE06": -2.6, "DD-r²SCAN": -2.0, "r²SCAN": -1.9}, "slopes_of_the_formation_energy": {"meV_per_%_of_biaxial_strain": {"(0 0 1), (1 0 0)": {"HSE06": 48, "DD-r²SCAN": 45, "r²SCAN": 43}, "(0 1 0)": {"HSE06": -55, "DD-r²SCAN": -59, "r²SCAN": -56}}, "meV_per_%_of_strain_under_uniaxial_stress": {"[1 1 0], [1 -1 0], [0 1 1], [0 1 -1]": {"HSE06": 23, "DD-r²SCAN": 22, "r²SCAN": 21}, "[1 0 -1], [1 0 1]": {"HSE06": -27, "DD-r²SCAN": -29, "r²SCAN": -28}}}}, {"charge": -1, "net_spin_μB": 3, "structure_in_HSE06": {"point_group_within_0.04_Å": "-43m", "in_words": "One Ir has 4 As at 2.41 Å, and lies on a site of Ga, which in the perfect crystal has 4 neighbours at a mean 2.46 Å. The largest moments, in μB, are 1.44 on Ir, 0.16 on As, 0.16 on As and 0.16 on As.", "nearest_atoms_Å": ["Ir 0.00 0.00 0.00", "As -1.39 -1.39 -1.39", "As 1.39 1.39 -1.39", "As 1.39 -1.39 1.39", "As -1.39 1.39 1.39"]}, "Bader_charges_and_volumes_in_HSE06": "Ir -0.27 e and 25.8 Å³", "elastic_dipole_eV": {"HSE06": [-0.5, -0.5, -0.5, 0.0, 0.0, 0.0], "DD-r²SCAN": [-0.3, -0.3, -0.3, 0.0, 0.0, 0.0], "r²SCAN": [-0.3, -0.3, -0.3, 0.0, 0.0, 0.0]}, "relaxation_volume_Å3": {"HSE06": -1.1, "DD-r²SCAN": -0.7, "r²SCAN": -0.6}, "relaxation_volume_with_the_Fermi_level_at_the_conduction_band_Å3": {"HSE06": -19.9, "DD-r²SCAN": -18.8, "r²SCAN": -18.3}, "slopes_of_the_formation_energy": {"meV_per_%_of_biaxial_strain": {"(0 0 1), (0 1 0), (1 0 0)": {"HSE06": 6, "DD-r²SCAN": 4, "r²SCAN": 3}}, "meV_per_%_of_strain_under_uniaxial_stress": {"[1 1 0], [1 -1 0], [1 0 -1], [0 1 1], [0 1 -1], [1 0 1]": {"HSE06": 3, "DD-r²SCAN": 2, "r²SCAN": 2}}}}], "levels": [{"transition": "(+1/0)", "above_the_valence_band_eV": {"HSE06": 0.5, "DD-r²SCAN": 0.53, "r²SCAN": 0.4}, "growth_of_its_distance_from_the_valence_band_meV_per_GPa": {"HSE06": -4, "DD-r²SCAN": -3, "r²SCAN": -4}, "growth_of_its_distance_from_the_conduction_band_meV_per_GPa": {"HSE06": 121, "DD-r²SCAN": 117, "r²SCAN": 114}}, {"transition": "(0/-1)", "above_the_valence_band_eV": {"HSE06": 0.83, "DD-r²SCAN": 0.83, "r²SCAN": 0.69}, "growth_of_its_distance_from_the_valence_band_meV_per_GPa": {"HSE06": 9, "DD-r²SCAN": 8, "r²SCAN": 8}, "growth_of_its_distance_from_the_conduction_band_meV_per_GPa": {"HSE06": 108, "DD-r²SCAN": 105, "r²SCAN": 103}}], "agreement_of_the_methods": "Each of the defect's volumes and slopes has 3 methods. Of the 17 that aren't close to zero, they agree on every sign, and their range is a median 11% of the largest size. They agree on the order of the charges' volumes.", "series_in_HSE06": {"hydrostatic_pressure": {"volume_change_%": [-1.5, 0.0, 1.5], "pressure_GPa": [1.12, 0.0, -1.04], "band_gap_eV": [1.413, 1.285, 1.158], "charge_+1": {"change_in_formation_energy_meV": [-14, 0, 15], "the_same_at_the_conduction_band_meV": [114, 0, -112], "mean_distance_from_Ir_to_its_4_nearest_As_Å": [2.379, 2.385, 2.392]}, "charge_0": {"change_in_formation_energy_meV": [-18, 0, 18], "mean_distance_from_Ir_to_its_4_nearest_As_Å": [2.393, 2.4, 2.407]}, "charge_-1": {"change_in_formation_energy_meV": [-7, 0, 7], "mean_distance_from_Ir_to_its_4_nearest_As_Å": [2.406, 2.414, 2.422]}, "(+1/0)_above_the_valence_band_eV": [0.497, 0.5, 0.503], "(0/-1)_above_the_valence_band_eV": [0.842, 0.831, 0.82]}, "biaxial_strain_on_(0 0 1)_unless_another_is_named": {"strain_%": [-2.0, -1.0, 0.0, 1.0, 2.0], "stress_GPa": [-2.67, -1.29, 0.0, 1.2, 2.32], "volume_change_per_unit_strain": 1.15, "band_gap_eV": [1.392, 1.342, 1.285, 1.114, 0.947], "rise_of_the_valence_top_beyond_its_mean_slope_meV": [82, 39, 0, 72, 141], "what_spin–orbit_coupling_would_add_to_that_rise_meV": [1, 1, 0, -29, -48], "charge_+1": {"plane": ["(0 0 1)", "(0 0 1)", null, "(0 1 0)", "(0 1 0)"], "change_in_formation_energy_meV": [-62, -20, 0, 47, 89], "the_same_at_the_conduction_band_meV": [46, 37, 0, -124, -249], "mean_distance_from_Ir_to_its_4_nearest_As_Å": [2.375, 2.381, 2.385, 2.39, 2.396]}, "charge_0": {"plane": ["(0 0 1)", "(0 0 1)", null, "(0 1 0)", "(0 1 0)"], "change_in_formation_energy_meV": [-106, -50, 0, -54, -106], "mean_distance_from_Ir_to_its_4_nearest_As_Å": [2.389, 2.394, 2.4, 2.406, 2.412]}, "charge_-1": {"change_in_formation_energy_meV": [-100, -46, 0, -67, -133], "mean_distance_from_Ir_to_its_4_nearest_As_Å": [2.401, 2.407, 2.414, 2.42, 2.426]}, "(+1/0)_above_the_valence_band_eV": [0.455, 0.47, 0.5, 0.399, 0.306], "(0/-1)_above_the_valence_band_eV": [0.838, 0.836, 0.831, 0.818, 0.804]}, "uniaxial_stress_along_[1 1 0]_unless_another_is_named": {"strain_%": [-1.0, 0.0, 1.0], "stress_GPa": [-1.25, 0.0, 1.19], "volume_change_per_unit_strain": 0.56, "band_gap_eV": [1.27, 1.285, 1.2], "rise_of_the_valence_top_beyond_its_mean_slope_meV": [59, 0, 34], "what_spin–orbit_coupling_would_add_to_that_rise_meV": [-24, 0, -7], "charge_+1": {"direction": ["[1 0 -1]", null, "[1 0 1]"], "change_in_formation_energy_meV": [37, 0, -9], "the_same_at_the_conduction_band_meV": [22, 0, -94], "mean_distance_from_Ir_to_its_4_nearest_As_Å": [2.383, 2.385, 2.388]}, "charge_0": {"direction": ["[1 1 0]", null, "[1 0 -1]"], "change_in_formation_energy_meV": [-38, 0, -26], "mean_distance_from_Ir_to_its_4_nearest_As_Å": [2.397, 2.4, 2.403]}, "charge_-1": {"change_in_formation_energy_meV": [-63, 0, -32], "mean_distance_from_Ir_to_its_4_nearest_As_Å": [2.411, 2.414, 2.417]}, "(+1/0)_above_the_valence_band_eV": [0.425, 0.5, 0.483], "(0/-1)_above_the_valence_band_eV": [0.806, 0.831, 0.825]}}, "run_times": ["HSE06 relaxation and search for lower states of the perfect supercell, in the DFT code (256 atoms): 90 s on one H200.", "HSE06 relaxation and search for lower states, in the DFT code, 3 runs (256 atoms): 104 to 166 s each on one H100.", "HSE06 relaxations and searches for lower states under strain of the perfect supercell, in the DFT code, 6 runs (256 atoms): 164 to 315 s each on one H200.", "HSE06 relaxations and searches for lower states under strain, in the DFT code, 3 runs (256 atoms): 742 to 883 s each on one H100.", "r²SCAN relaxation and search for lower states of the perfect supercell, in the DFT code (256 atoms): 332 s on 32 vCPUs (AMD EPYC).", "r²SCAN relaxation, in the DFT code, 4 runs (256 atoms): 532 to 1,059 s each on 32 vCPUs (AMD EPYC 9755).", "HSE06 relaxation, in the DFT code, 4 runs (256 atoms): 28 to 72 s each on one H100.", "DD-r²SCAN relaxation and search for lower states of the perfect supercell, in the DFT code (256 atoms): 180 s on one H100.", "DD-r²SCAN relaxation and search for lower states, in the DFT code, 3 runs (256 atoms): 196 to 250 s each on one H100.", "r²SCAN relaxation and search for lower states, in the DFT code, 3 runs (256 atoms): 1,314 to 1,705 s each on 32 vCPUs (AMD EPYC 9755)."]}